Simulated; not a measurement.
{"series": "Reactions with Si2H6 in the gas: silylation, by its Si–SiH3, at a precursor's CH2CHCH2", "what_changes": "the precursor, which may be a fragment of one or the product of its earlier exchanges, and may never have been made", "about": "These values are gathered from the members' own records, and the series may have further members that aren't given here. A pair of members is compared in the methods that have both. The methods disagree on it if two put it in opposite orders, each by more than any stated margin, and it's otherwise too close to tell if one is within that margin. Signs are counted likewise. A percentage is null where the mean size is within the margin. Agreement between methods doesn't show that they're right.", "quantities": [{"quantity": "the reaction's enthalpy at 298 K, in kJ/mol", "methods_and_checks": ["Single points in def2-TZVPD in PySCF, on ωB97X-D3(BJ) structures (or in a few cases ωB97X-V's) that the learned potential OrbMol-v2 proposed, with harmonic thermal terms. Each is one reaction of free molecules in the gas, which was listed by rule, and the pair may react faster in another way. Against measurements on small molecules, ωB97M-V missed three of our five marks. Its reaction enthalpies are off by 7 kJ/mol on average (8%) in 27 cases with no transition metal, which passed, and by 20 (24%) in 14 with one, which missed. Its 16 rates of abstraction are off threefold on average, which passed. Its 12 other rates are off twentyfold, and their changes between like cases by 106%, which missed. The worst are its only two of transition metals: Ti(NMe2)4 with NH3 is ten million times too slow, for no known reason, and Fe(CO)4 with H2, which changes spin, 20,000 times too fast. Its 20 activation energies are off by 7 kJ/mol (42%), which missed. In that order CCSD(T), which lacks that Ti case, is off by 6%, 16%, elevenfold, eightfold and 21%. Four more cases have no calculated rate. Nearly all the rates are of silanes and germanes, and none is of Mo, W, Ru, Rh or Ir, nor of an exchange between centres, a silylation, an addition to an oxo or a transfer of O."], "members": [{"member": "Co(CH2CHCH2)(CO)3 + Si2H6 → Co(SiH3)(CO)3 + SiH3CH2CHCH2", "note": "Its own record has doubts.", "ωB97M-V": 30.4, "PW6B95-D3(BJ)": 29.6, "PBE0-D3(BJ)": 35.1, "r²SCAN-D4": 58.8}, {"member": "Ir(CH2CHCH2)(CO)3 + Si2H6 → Ir(SiH3)(CO)3 + SiH3CH2CHCH2", "note": "Its own record has doubts.", "ωB97M-V": -27.3, "PW6B95-D3(BJ)": -27.4, "PBE0-D3(BJ)": -16.9, "r²SCAN-D4": -15.0}, {"member": "Mo(CH2CHCH2)4 + Si2H6 → Mo(CH2CHCH2)3(SiH3) + SiH3CH2CHCH2", "note": "Its own record has doubts.", "ωB97M-V": -1.9, "PW6B95-D3(BJ)": 11.8, "PBE0-D3(BJ)": 0.4, "r²SCAN-D4": 11.9}, {"member": "Mo(CH2CHCH2)Cp(CO)2 + Si2H6 → Mo(SiH3)Cp(CO)2 + SiH3CH2CHCH2 (Cp is cyclopentadienyl, C5H5)", "note": "Its own record has doubts.", "ωB97M-V": 35.8, "PW6B95-D3(BJ)": 43.8, "PBE0-D3(BJ)": 48.7, "r²SCAN-D4": 52.4}, {"member": "Ni(CH2CHCH2)2 + Si2H6 → Ni(CH2CHCH2)(SiH3) + SiH3CH2CHCH2", "note": "Its own record has doubts.", "ωB97M-V": 74.4, "PW6B95-D3(BJ)": 82.3, "PBE0-D3(BJ)": 86.3, "r²SCAN-D4": 89.3}, {"member": "Ni(CH2CHCH2)Cp + Si2H6 → Ni(SiH3)Cp + SiH3CH2CHCH2 (Cp is cyclopentadienyl, C5H5) (Ni(SiH3)Cp as a triplet)", "note": "Its own record has doubts.", "ωB97M-V": 59.7, "PW6B95-D3(BJ)": 66.9, "PBE0-D3(BJ)": 64.4, "r²SCAN-D4": 104.4}, {"member": "Rh(CH2CHCH2)(CO)2 + Si2H6 → Rh(SiH3)(CO)2 + SiH3CH2CHCH2", "ωB97M-V": 52.2, "PW6B95-D3(BJ)": 56.6, "PBE0-D3(BJ)": 63.7, "r²SCAN-D4": 72.2}, {"member": "Rh(CH2CHCH2)3 + Si2H6 → Rh(CH2CHCH2)2(SiH3) + SiH3CH2CHCH2", "ωB97M-V": -56.8, "PW6B95-D3(BJ)": -51.5, "PBE0-D3(BJ)": -46.3, "r²SCAN-D4": -36.4}, {"member": "Ru(CH2CHCH2)2(cod) + Si2H6 → Ru(CH2CHCH2)(SiH3)(cod) + SiH3CH2CHCH2 (cod is 1,5-cyclooctadiene, C8H12)", "note": "Its own record has doubts.", "ωB97M-V": 18.8, "PW6B95-D3(BJ)": 21.3, "PBE0-D3(BJ)": 19.6, "r²SCAN-D4": 21.2}], "agreement": {"margin": 4.0, "all methods": {"on_each_member's_sign": {"agree": 8, "disagree": 0, "too_close_to_tell": 1}, "on_each_pair's_order": {"agree": 33, "disagree": 2, "too_close_to_tell": 1}}, "PW6B95-D3(BJ) against ωB97M-V": {"on_each_member's_sign": {"agree": 8, "disagree": 0, "too_close_to_tell": 1}, "on_each_pair's_order": {"agree": 36, "disagree": 0}, "mean_difference": 5.34, "mean_absolute_difference_as_percent_of_the_mean_size": 14.0, "mean_absolute_difference_in_changes_between_members_as_percent_of_their_mean_size": 10.5}, "PBE0-D3(BJ) against ωB97M-V": {"on_each_member's_sign": {"agree": 8, "disagree": 0, "too_close_to_tell": 1}, "on_each_pair's_order": {"agree": 35, "disagree": 0, "too_close_to_tell": 1}, "mean_difference": 7.74, "mean_absolute_difference_as_percent_of_the_mean_size": 19.5, "mean_absolute_difference_in_changes_between_members_as_percent_of_their_mean_size": 10.6}, "r²SCAN-D4 against ωB97M-V": {"on_each_member's_sign": {"agree": 8, "disagree": 0, "too_close_to_tell": 1}, "on_each_pair's_order": {"agree": 34, "disagree": 2}, "mean_difference": 19.3, "mean_absolute_difference_as_percent_of_the_mean_size": 48.6, "mean_absolute_difference_in_changes_between_members_as_percent_of_their_mean_size": 25.9}}}, {"quantity": "the enthalpy of the fastest path's highest saddle over the free reactants at 298 K, in kJ/mol", "methods_and_checks": ["Single points in def2-TZVPD in PySCF, on ωB97X-D3(BJ) structures (or in a few cases ωB97X-V's) that the learned potential OrbMol-v2 proposed, with harmonic thermal terms. Each is one reaction of free molecules in the gas, which was listed by rule, and the pair may react faster in another way. Against measurements on small molecules, ωB97M-V missed three of our five marks. Its reaction enthalpies are off by 7 kJ/mol on average (8%) in 27 cases with no transition metal, which passed, and by 20 (24%) in 14 with one, which missed. Its 16 rates of abstraction are off threefold on average, which passed. Its 12 other rates are off twentyfold, and their changes between like cases by 106%, which missed. The worst are its only two of transition metals: Ti(NMe2)4 with NH3 is ten million times too slow, for no known reason, and Fe(CO)4 with H2, which changes spin, 20,000 times too fast. Its 20 activation energies are off by 7 kJ/mol (42%), which missed. In that order CCSD(T), which lacks that Ti case, is off by 6%, 16%, elevenfold, eightfold and 21%. Four more cases have no calculated rate. Nearly all the rates are of silanes and germanes, and none is of Mo, W, Ru, Rh or Ir, nor of an exchange between centres, a silylation, an addition to an oxo or a transfer of O."], "members": [{"member": "Co(CH2CHCH2)(CO)3 + Si2H6 → Co(SiH3)(CO)3 + SiH3CH2CHCH2", "note": "Its own record has doubts.", "ωB97M-V": 76.1, "PW6B95-D3(BJ)": 80.2, "PBE0-D3(BJ)": 79.5, "r²SCAN-D4": 87.0}, {"member": "Mo(CH2CHCH2)4 + Si2H6 → Mo(CH2CHCH2)3(SiH3) + SiH3CH2CHCH2", "note": "Its own record has doubts.", "ωB97M-V": 188.6, "PW6B95-D3(BJ)": 168.5, "PBE0-D3(BJ)": 178.0, "r²SCAN-D4": 199.9}, {"member": "Mo(CH2CHCH2)Cp(CO)2 + Si2H6 → Mo(SiH3)Cp(CO)2 + SiH3CH2CHCH2 (Cp is cyclopentadienyl, C5H5)", "note": "Its own record has doubts.", "ωB97M-V": 184.7, "PW6B95-D3(BJ)": 174.6, "PBE0-D3(BJ)": 177.8, "r²SCAN-D4": 185.1}, {"member": "Ni(CH2CHCH2)2 + Si2H6 → Ni(CH2CHCH2)(SiH3) + SiH3CH2CHCH2", "note": "Its own record has doubts.", "ωB97M-V": 8.6, "PW6B95-D3(BJ)": 16.9, "PBE0-D3(BJ)": 12.8, "r²SCAN-D4": 1.4}, {"member": "Ni(CH2CHCH2)Cp + Si2H6 → Ni(SiH3)Cp + SiH3CH2CHCH2 (Cp is cyclopentadienyl, C5H5) (Ni(SiH3)Cp as a triplet)", "note": "Its own record has doubts.", "ωB97M-V": 46.9, "PW6B95-D3(BJ)": 52.5, "PBE0-D3(BJ)": 51.3, "r²SCAN-D4": 52.3}, {"member": "Pt(CH2CHCH2)2 + Si2H6 → Pt(CH2CHCH2)(SiH3) + SiH3CH2CHCH2", "note": "Its own record has doubts.", "ωB97M-V": 39.9, "PW6B95-D3(BJ)": 37.4, "PBE0-D3(BJ)": 34.4, "r²SCAN-D4": 35.7}, {"member": "Rh(CH2CHCH2)(CO)2 + Si2H6 → Rh(SiH3)(CO)2 + SiH3CH2CHCH2", "ωB97M-V": 27.6, "PW6B95-D3(BJ)": 25.6, "PBE0-D3(BJ)": 24.6, "r²SCAN-D4": 25.9}, {"member": "Rh(CH2CHCH2)3 + Si2H6 → Rh(CH2CHCH2)2(SiH3) + SiH3CH2CHCH2", "ωB97M-V": 38.2, "PW6B95-D3(BJ)": 36.7, "PBE0-D3(BJ)": 37.5, "r²SCAN-D4": 45.0}], "agreement": {"margin": 4.0, "all methods": {"on_each_member's_sign": {"agree": 7, "disagree": 0, "too_close_to_tell": 1}, "on_each_pair's_order": {"agree": 26, "disagree": 1, "too_close_to_tell": 1}}, "PW6B95-D3(BJ) against ωB97M-V": {"on_each_member's_sign": {"agree": 8, "disagree": 0}, "on_each_pair's_order": {"agree": 26, "disagree": 0, "too_close_to_tell": 2}, "mean_difference": -2.27, "mean_absolute_difference_as_percent_of_the_mean_size": 8.9, "mean_absolute_difference_in_changes_between_members_as_percent_of_their_mean_size": 13.7}, "PBE0-D3(BJ) against ωB97M-V": {"on_each_member's_sign": {"agree": 8, "disagree": 0}, "on_each_pair's_order": {"agree": 26, "disagree": 0, "too_close_to_tell": 2}, "mean_difference": -1.84, "mean_absolute_difference_as_percent_of_the_mean_size": 6.3, "mean_absolute_difference_in_changes_between_members_as_percent_of_their_mean_size": 8.7}, "r²SCAN-D4 against ωB97M-V": {"on_each_member's_sign": {"agree": 7, "disagree": 0, "too_close_to_tell": 1}, "on_each_pair's_order": {"agree": 26, "disagree": 0, "too_close_to_tell": 2}, "mean_difference": 2.71, "mean_absolute_difference_as_percent_of_the_mean_size": 7.8, "mean_absolute_difference_in_changes_between_members_as_percent_of_their_mean_size": 10.9}}}]}